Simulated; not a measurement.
{"series": "Adsorption of NH3 on H-ended (100) faces, beyond DFT", "what_changes": "the semiconductor", "about": "These values are gathered from the members' own records, and the series may have further members that aren't given here. A pair of members is compared in the methods that have both. The methods disagree on it if two put it in opposite orders, each by more than any stated margin, and it's otherwise too close to tell if one is within that margin. Signs are counted likewise. A percentage is null where the mean size is within the margin. Agreement between methods doesn't show that they're right.", "quantities": [{"quantity": "adsorption energy, in eV", "methods_and_checks": ["Plane-wave PAW DFT, with one adsorbate in a periodic slab's cell. A learned potential proposed the poses, r²SCAN+rVV10 relaxed the best, and the other functionals took its lowest structure, which they relaxed again on metals and left as it was elsewhere, so another form may be lower in them. Each value is for the lowest structure found in which the adsorbate stays whole, counted from the clean slab and the free adsorbate, and is negative for binding. A member that reacted in every start, or in effect in its lowest structure, is missing. Reactions weren't searched for and no barrier was calculated, so a member with no remark on a lower product may be only metastable too. Members can also differ in their cell, as each one's coverage shows, and unlike surfaces in their slab's thickness and in how fully they're ended. The methods beyond DFT are single points on r²SCAN+rVV10's structures. The RPA takes the whole slab and PBEsol's orbitals, and rSE adds renormalised single excitations. A CCSD(T)-corrected value is RPA+rSE's on the slab, or failing that r²SCAN+rVV10's, plus CCSD(T)'s difference from it on a capped cluster."], "members": [{"member": "diamond(100)-(2×1), with one H on each dimer atom", "note": "1.0 per nm²; no bond to the surface; in r²SCAN+rVV10 its class is unchecked against measurements; in CCSD(T) its class is unchecked against measurements", "CCSD(T)-corrected": -0.12, "RPA+rSE": -0.13, "RPA": -0.09, "r²SCAN+rVV10": -0.14, "rev-vdW-DF2": -0.12, "RPBE-D3": -0.15, "HSE06-D3": -0.14, "ωB97M-V": -0.15}, {"member": "Si(100)-(2×1), with one H on each dimer atom", "note": "0.8 per nm²; no bond to the surface; in r²SCAN+rVV10 its class is unchecked against measurements; in CCSD(T) its class is unchecked against measurements", "CCSD(T)-corrected": -0.25, "RPA+rSE": -0.28, "RPA": -0.18, "r²SCAN+rVV10": -0.26, "rev-vdW-DF2": -0.24, "RPBE-D3": -0.22, "HSE06-D3": -0.27, "ωB97M-V": -0.31}, {"member": "Si₀.₅Ge₀.₅(100)-(2×1), with one H on each dimer atom", "note": "0.8 per nm²; no bond to the surface; in r²SCAN+rVV10 its class is unchecked against measurements; in RPA+rSE its class is unchecked against measurements", "RPA+rSE": -0.29, "RPA": -0.19, "r²SCAN+rVV10": -0.27, "rev-vdW-DF2": -0.25, "RPBE-D3": -0.24, "HSE06-D3": -0.28, "ωB97M-V": -0.32}, {"member": "Ge(100)-(2×1), with one H on each dimer atom", "note": "0.8 per nm²; no bond to the surface; in r²SCAN+rVV10 its class is unchecked against measurements; in RPA+rSE its class is unchecked against measurements", "RPA+rSE": -0.29, "RPA": -0.2, "r²SCAN+rVV10": -0.27, "rev-vdW-DF2": -0.23, "RPBE-D3": -0.24, "HSE06-D3": -0.28, "ωB97M-V": -0.32}], "agreement": {"margin": 0.05, "all methods": {"on_each_member's_sign": {"agree": 4, "disagree": 0}, "on_each_pair's_order": {"agree": 3, "disagree": 0, "too_close_to_tell": 3}}, "RPA against RPA+rSE": {"on_each_member's_sign": {"agree": 4, "disagree": 0}, "on_each_pair's_order": {"agree": 3, "disagree": 0, "too_close_to_tell": 3}, "mean_difference": 0.0825, "mean_absolute_difference_as_percent_of_the_mean_size": 33.3, "mean_absolute_difference_in_changes_between_members_as_percent_of_their_mean_size": 38.8}, "r²SCAN+rVV10 against RPA+rSE": {"on_each_member's_sign": {"agree": 4, "disagree": 0}, "on_each_pair's_order": {"agree": 3, "disagree": 0, "too_close_to_tell": 3}, "mean_difference": 0.0125, "mean_absolute_difference_as_percent_of_the_mean_size": 7.1, "mean_absolute_difference_in_changes_between_members_as_percent_of_their_mean_size": 18.4}, "rev-vdW-DF2 against RPA+rSE": {"on_each_member's_sign": {"agree": 4, "disagree": 0}, "on_each_pair's_order": {"agree": 3, "disagree": 0, "too_close_to_tell": 3}, "mean_difference": 0.0375, "mean_absolute_difference_as_percent_of_the_mean_size": 15.2, "mean_absolute_difference_in_changes_between_members_as_percent_of_their_mean_size": 30.6}, "RPBE-D3 against RPA+rSE": {"on_each_member's_sign": {"agree": 4, "disagree": 0}, "on_each_pair's_order": {"agree": 3, "disagree": 0, "too_close_to_tell": 3}, "mean_difference": 0.035, "mean_absolute_difference_as_percent_of_the_mean_size": 18.2, "mean_absolute_difference_in_changes_between_members_as_percent_of_their_mean_size": 49.0}, "HSE06-D3 against RPA+rSE": {"on_each_member's_sign": {"agree": 4, "disagree": 0}, "on_each_pair's_order": {"agree": 3, "disagree": 0, "too_close_to_tell": 3}, "mean_difference": 0.005, "mean_absolute_difference_as_percent_of_the_mean_size": 4.0, "mean_absolute_difference_in_changes_between_members_as_percent_of_their_mean_size": 12.2}, "ωB97M-V against RPA+rSE": {"on_each_member's_sign": {"agree": 4, "disagree": 0}, "on_each_pair's_order": {"agree": 3, "disagree": 0, "too_close_to_tell": 3}, "mean_difference": -0.0275, "mean_absolute_difference_as_percent_of_the_mean_size": 11.1, "mean_absolute_difference_in_changes_between_members_as_percent_of_their_mean_size": 6.1}, "CCSD(T)-corrected against RPA+rSE": {"on_each_member's_sign": {"agree": 2, "disagree": 0}, "on_each_pair's_order": {"agree": 1, "disagree": 0}, "mean_difference": 0.02, "mean_absolute_difference_as_percent_of_the_mean_size": 9.8, "mean_absolute_difference_in_changes_between_members_as_percent_of_their_mean_size": 13.3}}}]}